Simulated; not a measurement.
{"series": "Adsorption of the hydrides of group 15 on fluorinated monoclinic HfO₂(-111), with 18.3 F per nm², beyond DFT", "what_changes": "the element", "about": "These values are gathered from the members' own records, and the series may have further members that aren't given here. A pair of members is compared in the methods that have both. The methods disagree on it if two put it in opposite orders, each by more than any stated margin, and it's otherwise too close to tell if one is within that margin. Signs are counted likewise. A percentage is null where the mean size is within the margin. Agreement between methods doesn't show that they're right.", "quantities": [{"quantity": "adsorption energy, in eV", "methods_and_checks": ["Plane-wave PAW DFT, with one adsorbate in a periodic slab's cell. A learned potential proposed the poses, r²SCAN+rVV10 relaxed the best, and the other functionals took its lowest structure, which they relaxed again on metals and left as it was elsewhere, so another form may be lower in them. Each value is for the lowest structure found in which the adsorbate stays whole, counted from the clean slab and the free adsorbate, and is negative for binding. A member that reacted in every start, or in effect in its lowest structure, is missing. Reactions weren't searched for and no barrier was calculated, so a member with no remark on a lower product may be only metastable too. Members can also differ in their cell, as each one's coverage shows, and unlike surfaces in their slab's thickness and in how fully they're ended. The methods beyond DFT are single points on r²SCAN+rVV10's structures. The RPA takes the whole slab and PBEsol's orbitals, and rSE adds renormalised single excitations. A CCSD(T)-corrected value is RPA+rSE's on the slab, or failing that r²SCAN+rVV10's, plus CCSD(T)'s difference from it on a capped cluster."], "members": [{"member": "NH3", "note": "0.8 per nm²; N bonded to the surface's Hf at 2.36 Å, hydrogen-bonded, with 1 Hf–F bond of the slab opened; counted from a metastable form of the clean slab; in r²SCAN+rVV10 its class is unchecked against measurements; in RPA+rSE its class is unchecked against measurements", "RPA+rSE": -1.38, "RPA": -1.37, "r²SCAN+rVV10": -1.42, "rev-vdW-DF2": -1.23, "RPBE-D3": -1.08, "HSE06-D3": -1.43, "ωB97M-V": -1.42}, {"member": "PH3", "note": "0.8 per nm²; P bonded to the surface's Hf at 2.94 Å, with 1 Hf–F bond of the slab opened; counted from a metastable form of the clean slab; in r²SCAN+rVV10 its class is unchecked against measurements; in RPA+rSE its class is unchecked against measurements", "RPA+rSE": -0.68, "RPA": -0.62, "r²SCAN+rVV10": -0.68, "rev-vdW-DF2": -0.54, "RPBE-D3": -0.42, "HSE06-D3": -0.8, "ωB97M-V": -0.66}], "agreement": {"margin": 0.05, "all methods": {"on_each_member's_sign": {"agree": 2, "disagree": 0}, "on_each_pair's_order": {"agree": 1, "disagree": 0}}, "RPA against RPA+rSE": {"on_each_member's_sign": {"agree": 2, "disagree": 0}, "on_each_pair's_order": {"agree": 1, "disagree": 0}, "mean_difference": 0.035, "mean_absolute_difference_as_percent_of_the_mean_size": 3.4, "mean_absolute_difference_in_changes_between_members_as_percent_of_their_mean_size": 7.1}, "r²SCAN+rVV10 against RPA+rSE": {"on_each_member's_sign": {"agree": 2, "disagree": 0}, "on_each_pair's_order": {"agree": 1, "disagree": 0}, "mean_difference": -0.02, "mean_absolute_difference_as_percent_of_the_mean_size": 1.9, "mean_absolute_difference_in_changes_between_members_as_percent_of_their_mean_size": 5.7}, "rev-vdW-DF2 against RPA+rSE": {"on_each_member's_sign": {"agree": 2, "disagree": 0}, "on_each_pair's_order": {"agree": 1, "disagree": 0}, "mean_difference": 0.145, "mean_absolute_difference_as_percent_of_the_mean_size": 14.1, "mean_absolute_difference_in_changes_between_members_as_percent_of_their_mean_size": 1.4}, "RPBE-D3 against RPA+rSE": {"on_each_member's_sign": {"agree": 2, "disagree": 0}, "on_each_pair's_order": {"agree": 1, "disagree": 0}, "mean_difference": 0.28, "mean_absolute_difference_as_percent_of_the_mean_size": 27.2, "mean_absolute_difference_in_changes_between_members_as_percent_of_their_mean_size": 5.7}, "HSE06-D3 against RPA+rSE": {"on_each_member's_sign": {"agree": 2, "disagree": 0}, "on_each_pair's_order": {"agree": 1, "disagree": 0}, "mean_difference": -0.085, "mean_absolute_difference_as_percent_of_the_mean_size": 8.3, "mean_absolute_difference_in_changes_between_members_as_percent_of_their_mean_size": 10.0}, "ωB97M-V against RPA+rSE": {"on_each_member's_sign": {"agree": 2, "disagree": 0}, "on_each_pair's_order": {"agree": 1, "disagree": 0}, "mean_difference": -0.01, "mean_absolute_difference_as_percent_of_the_mean_size": 2.9, "mean_absolute_difference_in_changes_between_members_as_percent_of_their_mean_size": 8.6}}}]}